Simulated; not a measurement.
{"material": "Pm-3m BaNbO₃(110) on F-43m SiGe(110)", "family": "metals on semiconductors and insulators", "design": {"substrate": "SiGe", "film": "BaNbO3", "fit": 1}, "method": "One abrupt interface between two stoichiometric slabs in vacuum, at 0 K, with the film strained to the substrate. Indices are on the axes of each space group's standard setting. Each crystal was relaxed beforehand in r²SCAN+rVV10 in VASP. The learned potential PET-MAD ranked its faces and endings, and with D3 chose the arrangement, and but for magnetic metals and some other magnets set the film's thinning and inner displacements and each slab's far face, which DFT holds as they are. r²SCAN+rVV10 in our DFT code (PAW, 480 eV, dipole correction) relaxed up to 6 Å on each side of the interface, and the same atoms of each slab alone, for up to three pairs of endings. The values are those of the pair with the highest work of separation less the cost of its two cuts, which is the potential's less what the bare slabs gain in DFT. Band edges are those of the unstrained bulk crystals in HSE06, plus any spin–orbit shift from r²SCAN in VASP, lined up by the atoms' potentials in each slab's middle, and followed to the interface along any field there.", "check_against_measurements": {"summary": "The barriers were compared with published measurements on 249 pairs, whatever face was measured and with a pair's two barriers related by its measured gap, and were 0.45 eV off for electrons and 0.53 for holes (root mean square), with the largest misses on wide gaps. Their differences between two substrates under one metal beat predicting none, though for electrons only narrowly without the gaps of over 5 eV, but those between two metals on one substrate didn't: they were 0.44 eV off against 0.38, though 70% of those measured at 0.2 eV or more had the right sign. The works were compared with those of 62 pairs, mostly from liquid drops on ceramics or glass and then raised by 28% (the median by which the solid metals' calculated surface energies exceed their liquids' measured surface tensions), and were 0.76 J/m² too high on average, most of all on nitrides, SiC and diamond, and their differences were worse than predicting none (1.04 against 0.54 J/m²). The dipole is unchecked. Where two metals' barriers were calculated to differ by 0.65 eV or more, the measured difference was typically a third of that, so a ranking of metals is the calculation's, and may not hold in real contacts. The 25 electron barriers that were calculated at 0.6 eV or less, with 1.5 eV or more for holes, were 0.5 eV too low on average. About a fifth of the library was added after this comparison: most of its magnets, ordered alloys and semimetals, every crystal of over 24 atoms, and those with Pr, Nd or a noble gas. Eleven electron barriers with those metals, seven of them Cr's, were then 0.77 eV off, or 0.43 without Cr on BN, which was 2.2 eV too low. Three more were stopped unfinished.", "properties": {"electron barrier": {"bar": "missed, with an error in a change of substrate of 0.63 eV, against a bar of 0.40 and 1.31 for predicting no change", "least_change_taken_as_resolved": "0.65 eV"}, "hole barrier": {"bar": "missed, with an error in a change of substrate of 0.80 eV, against a bar of 0.40 and 1.71 for predicting no change", "least_change_taken_as_resolved": "0.8 eV"}}, "failed": {"a barrier's change between two metals on one substrate": "an error of 0.44 eV, against a bar of 0.40 and 0.38 for predicting no change", "work of separation": "an error in a change of 1.04 J/m², against a bar of 0.45 and 0.54 for predicting no change"}}, "known_limit": "Against measurements of liquid metals on crystals with a gap, this method's works of separation did worse than predicting no change. They are those of ideal, clean faces, and can be many times the measured ones, above all on diamond, SiC and nitrides. Our DFT code often warns that a k-mesh, which is shifted off Γ, lacks the crystal's symmetry. For 107 bulk crystals with that warning, the HSE06 gaps were within 0.1 eV of VASP's. Its effect on the slabs is untested.", "warnings": ["BaNbO₃ is taken to have no magnetic order, and so has no spin here, whether or not r²SCAN would give it a moment.", "Nothing tests how far the two crystals would react in time, or whether this interface could be grown. Other faces, endings or oxygen contents can give very different values."], "caution": "Some of these results are doubtful; see the notes after them.", "substrate": {"formula": "SiGe", "space_group": "F-43m", "lattice_lengths_A": [5.53, 5.53, 5.53], "face": "(110)", "cells_in_the_ending": 1, "outer_planes_before_relaxing": "SiGe, SiGe at 2.0 Å", "on_the_relaxed_bare_face": "each element's outermost atom lies at a depth of 0.0 Å for Ge and 0.8 Å for Si", "hse06_gap_eV": 1.01, "r2scan_rvv10_gap_without_spin_orbit_coupling_eV": 0.72, "spin_orbit_coupling_included": true, "bare_ionisation_energy_eV": 5.18, "bare_electron_affinity_eV": 4.17}, "film": {"formula": "BaNbO3", "space_group": "Pm-3m", "lattice_lengths_A": [4.087, 4.087, 4.087], "face": "(110)", "cells_in_the_ending": 1, "outer_planes_before_relaxing": "O, BaNbO at 1.4 Å, O₂ at 2.9 Å (the cut goes through a plane of O₂, and leaves it partly filled, with O)", "on_the_relaxed_bare_face": "each element's outermost atom lies at a depth of 0.0 Å for O, 1.1 Å for Ba and 1.3 Å for Nb", "note": "The lattice lengths are the unstrained crystal's, and the bare levels the strained film's.", "bare_work_function_eV": 3.49}, "fit": "1 cell of BaNbO₃(110) on 1 of SiGe(110), with [001] along [1-10], in 21.6 Å² and 46 atoms; the film is strained by −4.3% and −4.3% in the plane and +3.7% along its normal", "values": {"electron_barrier_eV": 0.89, "hole_barrier_eV": 0.11, "work_of_separation_J_per_m2": 1.8, "shortest_distance_across_A": 1.73, "interface_dipole_eV": -1.58}, "standard_errors": {"electron_barrier_eV": 0.2, "hole_barrier_eV": 0.2, "interface_dipole_eV": 0.2}, "definitions": {"electron_barrier_eV": "The substrate's conduction edge less the Fermi level.", "hole_barrier_eV": "The Fermi level less the substrate's valence edge.", "work_of_separation_J_per_m2": "The energy to part the interface into two relaxed slabs, with the film still strained.", "shortest_distance_across_A": "The shortest distance between an atom of the substrate and one of the film.", "interface_dipole_eV": "How far joining raises the film's levels against the substrate's, from where a common vacuum level puts them.", "standard_errors": "Rough allowances for tied endings, a field in a slab, charge in r²SCAN's bands or a semimetal's gap on the k-mesh. They aren't statistical, and leave out the method's own error."}, "search": ["the learned potential PET-MAD, with D3's dispersion, relaxed 32 placings, and has a work of separation of 1.88 J/m² for this one", "SiGe ends, before relaxing and in one cell of its face, in SiGe, SiGe at 2.0 Å", "BaNbO₃ ends, before relaxing and in one cell of its face, in O, BaNbO at 1.4 Å, O₂ at 2.9 Å (the cut goes through a plane of O₂, and leaves it partly filled, with O)", "the far face of SiGe, away from the interface, is capped with hydrogen, which the count of atoms includes"], "other_endings": [], "bonding": "shortest distance across 1.73 Å (O–Si, the film's atom first); contacts within 1.17 times their covalent radii and 0.7 Å of both atoms' shortest: O–Si 4.6 per nm² at 1.73 Å, Nb–Ge 4.6 per nm² at 3.09 Å, Ba–Ge 4.6 per nm² at 3.32 Å", "structure": {"cell_A": [[3.911, 0.0, 0.0], [0.0, 5.53, 0.0], [0.0, 0.0, 50.4]], "symbols": "Ge Si Ge Si Ge Si Ge Si Ge Si Ge Si Ge Si Ge Si Ge Si Ge Si Ge Si Ge Si H H O Ba Nb O O O Ba Nb O O O Ba Nb O O O Ba Nb O O", "substrate_atoms": 26, "positions_from_the_learned_potential_A": [[1.96, 2.75, 8.53], [0.01, 1.4, 8.52], [0.01, 0.0, 10.45], [1.96, 4.15, 10.45], [1.96, 2.77, 12.41], [0.0, 1.38, 12.41], [0.0, 0.0, 14.36], [1.96, 4.15, 14.36], [1.96, 2.77, 16.32], [0.0, 1.38, 16.32], [0.0, 5.53, 18.27], [1.96, 4.15, 18.27], [1.96, 2.77, 20.23], [0.0, 1.38, 20.23], [0.0, 0.0, 22.18], [1.96, 4.15, 22.18], [1.96, 2.77, 24.14], [0.0, 1.38, 24.14], [0.0, 0.0, 26.09], [1.95, 4.15, 26.1], [1.95, 2.75, 28.03], [3.9, 1.37, 28.07], [0.02, 0.13, 30.09], [2.01, 4.22, 29.93], [1.96, 3.64, 7.28], [0.01, 0.52, 7.31], [2.32, 0.68, 43.12], [0.36, 4.82, 41.99], [2.32, 1.96, 41.83], [0.36, 2.17, 41.77], [2.31, 3.56, 40.28], [2.31, 0.81, 40.22], [0.36, 2.16, 38.83], [2.32, 4.9, 38.81], [0.36, 4.91, 38.77], [2.31, 0.76, 37.3], [2.32, 3.52, 37.3], [0.36, 4.92, 35.82], [2.31, 2.14, 35.79], [0.36, 2.14, 35.81], [2.32, 3.55, 34.35], [2.31, 0.79, 34.3], [0.32, 2.14, 32.72], [2.32, 4.87, 32.87], [0.37, 4.89, 32.95], [2.19, 3.38, 31.41]], "relaxed_positions_A": [[1.96, 2.75, 8.53], [0.01, 1.4, 8.52], [0.01, 0.0, 10.45], [1.96, 4.15, 10.45], [1.96, 2.77, 12.41], [0.0, 1.38, 12.41], [0.0, 0.0, 14.36], [1.96, 4.15, 14.36], [1.96, 2.77, 16.32], [0.0, 1.38, 16.32], [0.0, 5.53, 18.27], [1.96, 4.15, 18.27], [1.96, 2.77, 20.23], [0.0, 1.38, 20.23], [0.0, 0.0, 22.18], [1.96, 4.15, 22.18], [1.96, 2.77, 24.14], [0.0, 1.38, 24.14], [-0.06, 0.01, 26.11], [1.9, 4.16, 26.09], [1.84, 2.76, 28.04], [3.8, 1.39, 28.07], [-0.17, 0.13, 30.09], [1.87, 4.24, 29.9], [1.96, 3.64, 7.28], [0.01, 0.52, 7.31], [2.51, 0.62, 43.07], [0.56, 4.76, 41.94], [2.51, 1.9, 41.77], [0.55, 2.12, 41.72], [2.5, 3.5, 40.23], [2.51, 0.75, 40.16], [0.55, 2.1, 38.77], [2.51, 4.85, 38.76], [0.55, 4.86, 38.72], [2.5, 0.7, 37.24], [2.51, 3.47, 37.25], [0.56, 4.86, 35.77], [2.51, 2.1, 35.75], [0.55, 2.08, 35.76], [2.52, 3.5, 34.28], [2.51, 0.75, 34.23], [0.52, 2.09, 32.68], [2.56, 4.83, 32.82], [0.58, 4.9, 32.97], [2.25, 3.41, 31.37]], "largest_force_eV_per_A": 0.064}, "notes_on_the_results": {"warnings": ["Alone, the slab of SiGe has states deep in its gap, as a face that isn't fully reconstructed does. Its bare levels, the dipole and the work may therefore be far from a real surface's, and so may the line-up where the crystals hardly bond.", "The Fermi level has reached r²SCAN's own valence band, whose carriers hold it back, so the barriers are less sure. The edges are read just behind the relaxed atoms."]}, "run_times": ["structure search with the learned potential PET-MAD and D3 (46 atoms): 125 s on 16 vCPUs (Intel Xeon).", "r²SCAN+rVV10 potentials and edges of a bulk crystal in our DFT code (2 atoms): 3 s on 16 vCPUs (AMD EPYC).", "HSE06 band edges of a bulk crystal in our DFT code (2 atoms): 4 s on 16 vCPUs (AMD EPYC).", "r²SCAN+rVV10 relaxation of a slab in our DFT code, 3 runs (20 to 46 atoms): 34 to 159 s each on 16 vCPUs (AMD EPYC, Intel Xeon).", "r²SCAN+rVV10 single point of a slab in our DFT code, 3 runs (20 to 46 atoms): 32 to 105 s each on 16 vCPUs (Intel Xeon)."]}